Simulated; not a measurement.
{"formula": "Fr2KGdAt6", "space_group": "Fm-3m", "property": "magnetocrystalline anisotropy and orbital moments", "method": {"name": "r²SCAN with spin–orbit coupling, by second variation with a local stand-in for r²SCAN's exchange–correlation kernel in the spins' response", "program": "dft", "known_error": "We haven't tested its orbital moments against measurements."}, "notes": ["These values belong to the calculated collinear order, which may well not be the real one, and another order would have others.", "The crystal and its order are cubic, so to second order in the coupling no direction is favoured. The fourth-order constant that is left isn't calculated.", "Orbital moments are means over a site's atoms, within atomic spheres, in second variation, and positive where parallel to the atom's spin.", "The finest k-mesh has 16 points, with 283 empty bands and a smearing of 0.05 eV.", "The remaining notes are on the crystal's structure and ground state.", "Nearly all the compounds of At and Fr from which the hull is built are copies of like elements' compounds, so a missing competing phase is likelier than usual.", "Spin–orbit coupling, left out unless a result names it, is strong in At. In our r²SCAN tests it raised four astatides' formation energies by 0.2 eV per At atom, lowered KAtF₄'s by as much, and narrowed the astatides' gaps by up to 0.9 eV.", "The gap in r²SCAN+rVV10 is typically 20 to 30% too narrow, by our tests.", "With spin–orbit coupling a gap in r²SCAN+rVV10 is usually too narrow, so it needn't be nearer the real one than the gap without.", "r²SCAN+rVV10 can choose the wrong magnetic order, or give one to a crystal that really has none."], "caution": "The crystal's structure or ground state is in some doubt; see the notes after the results.", "values": {"anisotropy_constant_MJ_per_m3": null, "spin_magnetisation_T": 0.15, "orbital_moments_μB": {"spins along a": {"Gd": 0.059}}}, "structure": {"cell": {"a": 12.882}, "sites": [["Fr", "8c", 0.25, 0.25, 0.25], ["K", "4a", 0, 0, 0], ["Gd", "4b", 0.5, 0.5, 0.5], ["At", "24e", 0.259, 0, 0]], "relaxed_in": "r²SCAN+rVV10", "starting_structure": "a guess, made by putting other elements into another crystal's structure, with its cell estimated from like compounds, by learned potentials and a fit to DFT's volumes"}, "ground_state": {"method": "r²SCAN+rVV10", "program": "dft", "energy_above_hull_meV_per_atom": 45, "magnetic_order": "ferromagnetic", "kind_of_order_is_decided_in_this_method": false}, "notes_on_the_results": {"notes": ["Spin–orbit coupling is added to the collinear state by second variation. In r²SCAN the spin moments within atomic spheres are Gd 7.01 μB. Without spin–orbit coupling, and on a rough k-mesh, the gap is about 2.4 eV.", "The remaining notes are on the crystal's structure and ground state.", "The magnetic order is undecided, since the lowest states are too close to rank with confidence. The spins lie 9.1 Å or more apart and hardly couple, so they would be paramagnetic at all but the lowest temperatures."]}, "run_times": {"this_property": ["r²SCAN single point with force-theorem magnetic anisotropy (10 atoms, 16 k-points, spin-polarised): 2.8 min on 4 vCPUs (Intel Xeon)."]}}